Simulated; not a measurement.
{"property": "nucleation of a metal on a surface: a small cluster, flat against heaped", "metal": "Co", "atoms": 5, "substrate": "α-cristobalite SiO₂(101) with 2.4 OSiMe₃ and 2.4 OH per nm²", "series": ["Co clusters on α-cristobalite SiO₂(101) with 2.4 OSiMe₃ and 2.4 OH per nm², by the number of atoms", "Clusters of 5 atoms on α-cristobalite SiO₂(101) with 2.4 OSiMe₃ and 2.4 OH per nm², by the metal", "Clusters of 5 Co atoms, by the substrate"], "slab": "The slab was cut from the bulk crystal, with two sheets of tetrahedra. Its lowest layers are held at the bulk's places, and their cut bonds are capped with H. Its top was annealed with the learned potential PET-MAD-S 1.6, and r²SCAN+rVV10 then chose among several forms. SiMe₃ took the place of H in half of the silanols. Its cell has 160 atoms. The groups are crowded, and this is one of several ways to place them.", "method": "Plane-wave PAW DFT, with a dipole correction, a 2×2 k-mesh and 0.03 eV of Gaussian smearing, from which the energies are extrapolated to none. r²SCAN+rVV10 (cutoff 570 eV) chose the structures. PBEsol (510 eV) and rev-vdW-DF2 (510 eV) relaxed those again wherever they give a value, with no wider search. All are on r²SCAN+rVV10's lattice. In the DFT code each final energy had a search for lower electronic states with collinear spins, which doesn't try every magnetic order. There is no spin–orbit, zero-point or thermal term, and no vibrations were calculated. The free atom is in each method's lowest state, which needn't be the real atom's.", "search": "The learned potentials PET-MAD-S v1.6.0 and PET-OMat-S v1.0.0 (with D3) and a third one relaxed 566 random, grown and altered starts, some of them as deep as the lone adatom, and any that split or came within 4.3 Å of its periodic image was dropped. r²SCAN+rVV10 at 450 eV on a 1×1 k-mesh shifted off Γ began to relax 34 of their low structures, and went on with 15, of which 6 had the full settings. A potential also chose some of the relaxations' steps, but every structure here ends on DFT's own forces (at most 0.06 eV/Å, or 0.08 in the other relaxed methods). rev-vdW-DF2's values for the heaped cluster of 4 are from another structure, which another search had chosen, and which is 0.06 eV lower in that method.", "definitions": "A cluster is heaped if an atom sits on top of others, or stands over 1.2 Å above one and clearly further from the slab, so an upright one counts. Any other is called flat, and can be tilted, puckered or even three-dimensional. Either may be a saddle. One under which a bond of the slab has parted counts apart, as reacted. Reactions, alloying and defects weren't searched for. But for their difference, the energies are of the lower of flat and heaped, and a positive binding is a gain.", "known_errors": "This method missed our own marks against measurements. In r²SCAN+rVV10, dimers' binding on metals had a median error of 47% (0.09 eV; always guessing the measured median gives 34%), too strong in 6 of 14, with the right sign in 10 of 11 changes over 0.1 eV. Lone atoms' binding, nearly all on metals, had a median error of 26% (0.53 eV; always guessing the measured median gives 15%), too strong in 21 of 26, with the right sign in 48 of 62 changes over 0.1 eV. Whether the flat cluster of six is the lower gave the observed wetting in 50 of 59 pairs, and wrongly said 'wets' in 9 and 'does not wet' in 0, while guessing that metals alone are wetted gets 50. No nitride, silica or passivated face was among these. A search of twice the effort from another seed, on 25 random pairs of this sort, ended over 0.1 eV lower for 8 of 129 structures and as much higher for 1 (by at most 1.2 eV, or 11% of that one's binding against free atoms). It found 6 forms that the first hadn't, and missed 3. With a denser mesh (and a metal one layer thicker) or a wider sheet, the binding per atom of 12 clusters of four against free atoms moved by at most 0.09 eV (2%). Heaped less flat moved by at most 0.11 eV (10% of its mean size), but for one case whose new search missed the lowest heap, by 2.0 eV.", "doubts": ["Some of these results are doubtful; see the notes after them."], "note": "Its flat form's atoms differ in height by 1.1 Å, so that form isn't a level layer.", "energies_eV": {"heaped less flat, for the whole cluster (positive if flat is lower)": {"r²SCAN+rVV10": -1.44, "PBEsol": -1.27, "rev-vdW-DF2": -1.17}, "binding per atom, against lone adatoms": {"r²SCAN+rVV10": 1.67, "PBEsol": 2.51, "rev-vdW-DF2": 2.12}, "binding of the last atom, against a lone adatom": {"r²SCAN+rVV10": 2.23, "PBEsol": 2.72, "rev-vdW-DF2": 2.71}, "energy per atom over the bulk metal": {"r²SCAN+rVV10": 2.42, "PBEsol": 2.62, "rev-vdW-DF2": 2.47}, "binding per atom, against free atoms": {"r²SCAN+rVV10": 2.47, "PBEsol": 3.2, "rev-vdW-DF2": 2.7}, "binding against two clusters, of 3 and 2 atoms": {"r²SCAN+rVV10": 2.79, "PBEsol": 3.15, "rev-vdW-DF2": 2.88}}, "agreement_on_the_sign": {"heaped less flat, for the whole cluster (positive if flat is lower)": "all 3 methods agree", "binding per atom, against lone adatoms": "all 3 methods agree"}, "changes_of_form": ["Of the flat structures that r²SCAN+rVV10 followed, 7 became heaped and 2 reacted with the surface. So the one that is given may be barely stable, or a saddle."], "reacted_over_the_lowest_intact_in_r²SCAN+rVV10_eV": -1.91, "structures_in_r²SCAN+rVV10": {"surface_cell_ang": [[12.86, 0.0], [-2.05, 12.69]], "flat": {"shape": "three-dimensional", "raised_atoms": 0, "distances_between_neighbours_ang": [2.23, 2.25, 2.27, 2.28, 2.33, 2.41, 2.48], "each_atom's_nearest_in_the_slab_ang": ["O 2.16", "H 1.99, O 2.25, O 2.45, C 2.49", "H 2.22", "H 2.20, H 2.48", "H 1.82, H 1.91, C 2.45, C 2.52, Si 2.67"], "heights_over_the_clean_slab's_highest_atom_but_H_ang": [-1.86, -1.9, -0.84, -1.8, -1.66], "largest_move_of_a_slab_atom_but_H_ang": 1.73, "bader_charge_e": 0.44, "atoms'_Hirshfeld_moments_muB": [2.0, 1.8, 1.7, 2.0, 1.6], "moment_of_the_cell_muB": 9.0, "highest_filled_and_lowest_empty_level_on_the_mesh_from_the_vacuum_eV": [-2.6, -2.05], "binding_within_the_cluster_lifted_off_and_frozen_eV": 9.63, "binding_of_that_frozen_cluster_to_the_slab_eV": 1.3, "distance_to_its_periodic_image_ang": 9.1, "atoms_from_its_middle_ang": ["Co -0.84 1.46 -0.24", "Co 1.40 1.72 -0.29", "Co 0.44 -0.12 0.77", "Co 0.54 -2.13 -0.19", "Co -1.54 -0.92 -0.05"], "nearest_slab_atoms_ang": ["H -3.02 0.10 -0.32", "H -1.54 -1.92 1.58", "H 3.02 0.85 0.48", "O -1.93 2.68 -1.65", "H 1.70 -0.47 -1.03", "O 2.03 3.73 -1.07", "H 3.64 2.30 -0.44", "C -3.94 -0.48 0.01", "O 2.16 -0.02 -1.84", "H 1.06 3.30 1.57", "H 0.56 -4.10 1.32", "C 3.78 1.67 0.44", "C -2.50 -2.50 1.66", "Si -3.78 -2.32 0.31", "H -2.26 3.55 -1.40", "O -2.00 -1.51 -2.77", "H 3.67 2.27 1.34", "H -1.01 4.23 0.43", "H -4.24 0.02 0.94", "O -3.43 -3.01 -1.18", "O -0.99 0.91 -3.27", "H -2.99 -2.12 2.56", "C 1.56 4.27 1.70", "Si -1.84 2.27 -3.25", "H -2.77 3.98 0.54", "H -2.20 -3.53 1.83", "H -4.68 -0.26 -0.76", "Si 2.36 4.89 0.13", "Si 2.17 4.01 -2.68"]}, "heaped": {"shape": "three-dimensional", "raised_atoms": 2, "distances_between_neighbours_ang": [2.25, 2.26, 2.26, 2.27, 2.32, 2.35, 2.37, 2.4, 2.55], "each_atom's_nearest_in_the_slab_ang": ["H 1.99, H 2.01, H 2.25, C 2.51, C 2.65, O 2.79", "H 1.86, H 2.03, C 2.31", "O 2.08", "H 2.81, H 2.89, H 3.08", "H 2.77, H 3.15, H 3.17"], "heights_over_the_clean_slab's_highest_atom_but_H_ang": [-0.86, -0.71, -2.05, 0.24, 1.19], "largest_move_of_a_slab_atom_but_H_ang": 0.79, "bader_charge_e": 0.23, "atoms'_Hirshfeld_moments_muB": [1.9, 1.8, 2.1, 2.5, 2.5], "moment_of_the_cell_muB": 11.0, "highest_filled_and_lowest_empty_level_on_the_mesh_from_the_vacuum_eV": [-3.43, -2.62], "binding_within_the_cluster_lifted_off_and_frozen_eV": 10.51, "binding_of_that_frozen_cluster_to_the_slab_eV": 1.87, "distance_to_its_periodic_image_ang": 10.6, "atoms_from_its_middle_ang": ["Co 1.23 0.62 -0.42", "Co -0.22 -1.24 -0.27", "Co -0.69 0.52 -1.61", "Co -1.07 0.63 0.68", "Co 0.74 -0.53 1.63"], "nearest_slab_atoms_ang": ["H -1.67 -2.18 0.41", "H 1.12 2.38 0.49", "H 3.03 -0.05 0.16", "H -1.05 -2.83 -1.21", "O -1.68 1.78 -2.94", "H 3.14 0.40 -1.61", "C -1.68 -3.03 -0.32", "H 1.40 -1.00 -2.29", "C 3.70 0.26 -0.68", "C 2.10 2.92 0.57", "H -1.98 2.67 -2.71", "H 2.83 2.28 1.06", "O 2.11 2.55 -2.24", "O -0.93 -0.20 -4.36", "H -1.30 -3.92 0.18", "H -3.24 -1.00 -2.14", "H 4.21 1.18 -0.41", "H -1.60 3.61 0.06", "Si -1.76 1.18 -4.47", "O 2.12 -1.39 -2.87", "H -3.85 -0.75 -0.51", "Si 2.69 3.61 -1.06"]}, "reacted": {"shape": "three-dimensional", "distances_between_neighbours_ang": [2.23, 2.26, 2.28, 2.35, 2.36, 2.38, 2.38, 2.42], "each_atom's_nearest_in_the_slab_ang": ["H 1.71, O 2.04", "H 1.80, H 1.88, H 2.05, C 2.23", "O 2.02", "H 1.73, H 1.78, C 2.08", "O 1.91, C 1.95"], "heights_over_the_clean_slab's_highest_atom_but_H_ang": [-1.57, -0.93, -2.62, -0.36, -1.58], "slab_bonds_parted": {"C–Si": 1, "H–O": 1}, "largest_move_of_a_slab_atom_but_H_ang": 2.23, "bader_charge_e": 1.8, "atoms'_Hirshfeld_moments_muB": [1.8, 1.8, 2.1, 1.8, 1.4], "moment_of_the_cell_muB": 9.0, "highest_filled_and_lowest_empty_level_on_the_mesh_from_the_vacuum_eV": [-3.31, -2.42], "distance_to_its_periodic_image_ang": 9.3, "atoms_from_its_middle_ang": ["Co -1.33 1.35 -0.16", "Co -1.35 -0.84 0.48", "Co 0.04 -0.28 -1.21", "Co 0.44 0.36 1.05", "Co 2.20 -0.60 -0.17"], "nearest_slab_atoms_ang": ["H -1.25 0.77 1.45", "H 1.19 -0.35 2.44", "H -1.27 -2.59 0.09", "O 1.81 -0.81 -2.03", "C 2.12 -0.63 1.78", "O -1.91 2.28 -1.88", "H -2.06 -2.27 1.76", "H 0.94 2.50 1.39", "C -2.03 -2.93 0.87", "Si 4.47 -0.83 0.00", "H 2.15 -1.72 1.92", "O -1.05 0.16 -3.31", "H -2.03 3.50 0.86", "H -3.74 -0.77 -0.57", "H -2.07 3.24 -1.87", "H 2.94 -0.20 2.36", "H 2.57 1.91 1.78", "H -0.42 3.94 0.25", "C 1.99 2.79 1.52", "C -1.26 4.29 0.85", "H -1.58 -3.86 1.22", "Si -1.14 -1.38 -3.90", "Si 1.86 -1.59 -3.41", "C -4.44 -1.43 -0.03", "O 0.35 -1.97 -3.91", "Si -1.92 1.53 -3.37", "H -4.59 -0.98 0.96", "Si -3.74 -3.14 0.11", "C 4.80 -2.59 0.63", "O -2.09 -2.25 -2.94"]}}, "lone_adatom": {"binding_against_the_free_atom_eV": {"r²SCAN+rVV10": 0.8, "PBEsol": 0.7, "rev-vdW-DF2": 0.58}, "in_r²SCAN+rVV10": {"each_atom's_nearest_in_the_slab_ang": ["O 2.08"], "heights_over_the_clean_slab's_highest_atom_but_H_ang": [-2.02], "largest_move_of_a_slab_atom_but_H_ang": 0.51, "bader_charge_e": 0.15, "atoms'_Hirshfeld_moments_muB": [2.7], "moment_of_the_cell_muB": 3.0, "highest_filled_and_lowest_empty_level_on_the_mesh_from_the_vacuum_eV": [-3.64, -2.06]}}, "free_atom's_unpaired_electrons": {"r²SCAN+rVV10": 3.0, "PBEsol": 3.0, "rev-vdW-DF2": 3.0, "HSE06+D3(BJ)": 3.0}, "bulk_metal_cohesive_energy_eV": {"r²SCAN+rVV10": 4.89, "PBEsol": 5.82, "rev-vdW-DF2": 5.17}, "fcc_Co_over_the_hcp_that_is_the_reference_eV": {"r²SCAN+rVV10": -0.04, "PBEsol": 0.02, "rev-vdW-DF2": 0.02}, "clean_slab_in_r²SCAN+rVV10": {"band_edges_from_the_vacuum_on_a_2x2_mesh_through_Gamma_eV": [-6.86, -0.93]}, "other_runs": "Those of the lone adatom, the clean slab and the other references are in this pair's record of two atoms, and each smaller cluster's in its own.", "notes_on_the_results": {"doubts": ["Under the lone adatom, a slab atom over 4.5 Å away moved by 0.5 Å, so its energy may include a change of the surface itself.", "The lone adatom lies 2.0 Å below the slab's highest atom but H, and so in the surface or a hollow of it.", "Under the flat cluster of 4, a slab atom over 4.5 Å away moved by 1.0 Å, so its energy may include a change of the surface itself.", "An atom of the flat cluster of 4 lies 1.9 Å below the slab's highest atom but H, and so in the surface or a hollow of it.", "Under the heaped cluster of 4, a slab atom over 4.5 Å away moved by 0.8 Å, so its energy may include a change of the surface itself.", "An atom of the heaped cluster of 4 lies 3.0 Å below the slab's highest atom but H, and so in the surface or a hollow of it.", "Under the flat cluster, a slab atom over 4.5 Å away moved by 1.5 Å, so its energy may include a change of the surface itself.", "An atom of the flat cluster lies 1.9 Å below the slab's highest atom but H, and so in the surface or a hollow of it.", "Under the heaped cluster, a slab atom over 4.5 Å away moved by 0.7 Å, so its energy may include a change of the surface itself.", "An atom of the heaped cluster lies 2.0 Å below the slab's highest atom but H, and so in the surface or a hollow of it.", "With 2, 3, 4 and 5 Co a reacted structure lies lower in r²SCAN+rVV10, so the intact ones that the energies use are only metastable.", "The program questioned the state or energy of the lone adatom in HSE06+D3(BJ) (dispersion_reference_change), the flat cluster of 4 in HSE06+D3(BJ) (lost_charge_order) and the heaped cluster of 4 in HSE06+D3(BJ) (dispersion_reference_change, lost_charge_order)."]}, "run_times": ["relaxations with a learned potential, and not DFT, 4 runs (165 atoms): 1 to 32 s each on one shared H100.", "search for a cluster's structures on the learned potential PET-MAD-S v1.6.0 (165 atoms): 2,444 s on 8 vCPUs (AMD EPYC).", "search for a cluster's structures on the learned potential PET-OMat-S v1.0.0 (165 atoms): 1,692 s on 8 vCPUs (AMD EPYC).", "r²SCAN+rVV10 points of a first look at a cluster (first steps chosen on PET-OMat-S v1.0.0, corrected to them), in the DFT code, 11 runs (165 atoms): 287 to 1,291 s each on 8 vCPUs (AMD EPYC, AMD EPYC 9755, Intel Xeon).", "r²SCAN+rVV10 points of a first look at a cluster, in the DFT code, 4 runs (165 atoms): 262 to 714 s each on 8 vCPUs (AMD EPYC, Intel Xeon).", "r²SCAN+rVV10 points of a first look at a cluster (first steps chosen on PET-MAD-S v1.6.0, corrected to them), in the DFT code, 9 runs (165 atoms): 322 to 802 s each on 8 vCPUs (AMD EPYC, AMD EPYC 9755, Intel Xeon).", "r²SCAN+rVV10 points that relax a cluster (first steps chosen on PET-OMat-S v1.0.0, corrected to them), in the DFT code, 5 runs (165 atoms): 1,095 to 7,205 s each on 8 vCPUs (AMD EPYC, Intel Xeon).", "r²SCAN+rVV10 points that relax a cluster, in the DFT code, 3 runs (165 atoms): 604 to 1,104 s each on 8 vCPUs (AMD EPYC, AMD EPYC 9755, Intel Xeon).", "r²SCAN+rVV10 points that relax a cluster (first steps chosen on PET-MAD-S v1.6.0, corrected to them), in the DFT code, 3 runs (165 atoms): 1,631 to 5,207 s each on 8 vCPUs (AMD EPYC, Intel Xeon).", "r²SCAN+rVV10 points that relax a cluster, with the search for lower states, in the DFT code, 2 runs (165 atoms): 2,993 to 6,338 s each on 16 vCPUs (Intel Xeon).", "r²SCAN+rVV10 points that relax a cluster, with the search for lower states (first steps chosen on PET-MAD-S v1.6.0, corrected to them), in the DFT code, 2 runs (165 atoms): 1,444 to 1,448 s each on 16 vCPUs (AMD EPYC, Intel Xeon).", "search for a cluster's structures at the lone adatom's depth, on the learned potential PET-MAD-S v1.6.0, 2 runs (165 atoms): 635 to 678 s each on 16 vCPUs (AMD EPYC, Intel Xeon).", "search for a cluster's structures at the lone adatom's depth, on the learned potential PET-OMat-S v1.0.0, 2 runs (165 atoms): 423 to 609 s each on 16 vCPUs (AMD EPYC, Intel Xeon).", "r²SCAN+rVV10 points of a first look at a cluster (first steps chosen on PET-MAD-S v1.6.0, corrected to them), in the DFT code, 5 runs (165 atoms): 26 to 40 s each on one H100.", "r²SCAN+rVV10 points of a first look at a cluster (first steps chosen on PET-OMat-S v1.0.0, corrected to them), in the DFT code, 5 runs (165 atoms): 23 to 34 s each on one H100.", "r²SCAN+rVV10 points that relax a cluster (first steps chosen on PET-MAD-S v1.6.0, corrected to them), in the DFT code, 2 runs (165 atoms): 50 to 106 s each on one H100.", "r²SCAN+rVV10 points that relax a cluster (first steps chosen on PET-OMat-S v1.0.0, corrected to them), in the DFT code, 2 runs (165 atoms): 79 to 106 s each on one H100.", "r²SCAN+rVV10 points that relax a cluster, with the search for lower states (first steps chosen on PET-MAD-S v1.6.0, corrected to them), in the DFT code, 2 runs (165 atoms): 94 to 159 s each on one H100.", "PBEsol points that relax a cluster, with the search for lower states (first steps chosen on PET-MAD-S v1.6.0, corrected to them), in the DFT code (165 atoms): 109 s on one H100.", "rev-vdW-DF2 points that relax a cluster, with the search for lower states (first steps chosen on PET-MAD-S v1.6.0, corrected to them), in the DFT code (165 atoms): 106 s on one H100.", "r²SCAN+rVV10 single points of a cluster lifted off its slab, with the search for lower states, in the DFT code (5 atoms): 46 s on one H100.", "PBEsol points that relax a cluster, with the search for lower states, in the DFT code (165 atoms): 1,295 s on 16 vCPUs (Intel Xeon).", "rev-vdW-DF2 points that relax a cluster, with the search for lower states, in the DFT code (165 atoms): 918 s on 16 vCPUs (Intel Xeon).", "r²SCAN+rVV10 single points of a cluster lifted off its slab, with the search for lower states, in the DFT code (5 atoms): 880 s on 8 vCPUs (AMD EPYC 9755)."]}